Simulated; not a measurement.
{"series": "Single impacts of Ar at 25 eV on monoclinic HfO₂(-111), along the normal, aimed at point 1 of an evenly scattered sequence", "what_changes": "the surface's ending or coverage, and with it the atoms at the aim", "about": "These values are gathered from the members' own records, and the series may have further members that aren't given here. A pair of members is compared in the methods that have both. The methods disagree on it if two put it in opposite orders, each by more than any stated margin, and it's otherwise too close to tell if one is within that margin. Signs are counted likewise. A percentage is null where the mean size is within the margin. Agreement between methods doesn't show that they're right.", "quantities": [{"quantity": "the share of its energy that the projectile takes away, in %", "methods_and_checks": ["Each value is from one trajectory of a neutral atom into a slab at rest, by Born–Oppenheimer dynamics in VASP in the functional that is named. It hasn't been checked against measurements. The periodic cells are small, which can change what leaves and the damage. Such cells were tested against much larger ones with Ar, on a learned potential. Where either cell lost an atom off its top, both lost as many in about 70%. The counts of broken bonds differed by 28% of their mean. Bonds are judged by distance."], "members": [{"member": "bare monoclinic HfO₂(-111)", "note": "In r²SCAN: The Ar is reflected, and keeps 3.43 eV (13.7% of its energy). Nothing else leaves within 272 fs. Once relaxed, atoms of the slab that have moved by over 1 Å: 2 O (the deepest began 1.2 Å beneath the host's top). The furthest move is 1.46 Å. Bonds between its remaining atoms that are broken: 2 Hf–O. New ones: 1 Hf–O (2.41 Å).", "r²SCAN": 13.7}, {"member": "chlorinated monoclinic HfO₂(-111), with 2.3 terminal Cl and 6.9 bridging Cl per nm²", "note": "In r²SCAN: The Ar is reflected, and keeps 2.40 eV (9.6% of its energy). Nothing else leaves within 562 fs. No bond is left broken or new. Its own record lists a doubt.", "r²SCAN": 9.6}, {"member": "fluorinated monoclinic HfO₂(-111), with 18.3 F per nm²", "note": "In r²SCAN: The Ar is reflected, and keeps 3.08 eV (12.3% of its energy). Nothing else leaves within 248 fs. Once relaxed, atoms of the slab that have moved by over 1 Å: none. The furthest move is 0.74 Å. Bonds between its remaining atoms that are broken: 1 Hf–F. New ones: none. That is only a rearrangement, within 0.2 eV of the untouched slab's energy.", "r²SCAN": 12.3}, {"member": "hydroxylated monoclinic HfO₂(-111), with 2.3 terminal OH and 2.3 bridging OH per nm²", "note": "In r²SCAN: The Ar is reflected, and keeps 2.92 eV (11.7% of its energy). Nothing else leaves within 543 fs. Once relaxed, atoms of the slab that have moved by over 1 Å: 1 O and 2 H (the deepest began 0.3 Å beneath the host's top). The furthest move is 2.25 Å. Bonds between its remaining atoms that are broken: none. New ones: 1 Hf–O (2.34 Å). That is only a rearrangement, within 0.2 eV of the untouched slab's energy. Its own record lists a doubt.", "r²SCAN": 11.7}, {"member": "hydroxylated monoclinic HfO₂(-111), with 2.3 terminal OH, 2.3 bridging OH and 2.3 H₂O per nm²", "note": "In r²SCAN: The Ar is reflected, and keeps 7.17 eV (28.7% of its energy). Nothing else leaves within 477 fs. No bond is left broken or new. Its own record lists a doubt.", "r²SCAN": 28.7}, {"member": "fluorinated monoclinic HfO₂(-111), with 18.3 F per nm², after 2.3 exchanges per nm² of O for 2 F", "note": "In r²SCAN: The Ar is reflected, and keeps 11.26 eV (45.0% of its energy). Nothing else leaves within 545 fs. Once relaxed, atoms of the slab that have moved by over 1 Å: 2 F (the deepest began level with the host's top). The furthest move is 3.90 Å. Bonds between its remaining atoms that are broken: 1 Hf–F. New ones: none. That is only a rearrangement, within 0.2 eV of the untouched slab's energy. Its own record lists a doubt.", "r²SCAN": 45.0}, {"member": "fluorinated monoclinic HfO₂(-111), with 18.3 F per nm², after adding 3.1 HF per nm²", "note": "In r²SCAN: The Ar is reflected, and keeps 2.07 eV (8.3% of its energy). Nothing else leaves within 426 fs. Once relaxed, atoms of the slab that have moved by over 1 Å: 2 F (the deepest began 4.0 Å beneath the host's top). The furthest move is 2.24 Å. Bonds between its remaining atoms that are broken: none. New ones: 1 Hf–F (2.31 Å). That is only a rearrangement, within 0.2 eV of the untouched slab's energy. Its own record lists a doubt.", "r²SCAN": 8.3}, {"member": "hydroxylated monoclinic HfO₂(-111), with 2.3 terminal OH and 2.3 bridging OH per nm², after 3.1 exchanges per nm² of OH for Cl", "note": "In r²SCAN: The Ar is reflected, and keeps 11.67 eV (46.7% of its energy). Nothing else leaves within 262 fs. No bond is left broken or new.", "r²SCAN": 46.7}, {"member": "hydroxylated monoclinic HfO₂(-111), with 2.3 terminal OH and 2.3 bridging OH per nm², after adding 3.1 HF per nm²", "note": "In r²SCAN: The Ar is reflected, and keeps 11.85 eV (47.4% of its energy). Nothing else leaves within 325 fs. No bond is left broken or new.", "r²SCAN": 47.4}, {"member": "fluorinated monoclinic HfO₂(-111), with 18.3 F per nm², after 4.6 exchanges per nm² of O for 2 F", "note": "In r²SCAN: The Ar is reflected, and keeps 1.97 eV (7.9% of its energy). Nothing else leaves within 343 fs. No bond is left broken or new. Its own record lists a doubt.", "r²SCAN": 7.9}, {"member": "hydroxylated monoclinic HfO₂(-111), with 2.3 terminal OH and 2.3 bridging OH per nm², after 4.6 exchanges per nm² of OH for Cl", "note": "In r²SCAN: The Ar is reflected, and keeps 4.67 eV (18.7% of its energy). Knocked clear, but skimming along the surface, with its fate open: Cl. Once relaxed, the slab's remaining atoms are within 0.2 Å of their places, and no bond between them is broken or new. Its own record lists a doubt.", "r²SCAN": 18.7}, {"member": "hydroxylated monoclinic HfO₂(-111), with 2.3 terminal OH and 2.3 bridging OH per nm², after 4.6 exchanges per nm² of OH for F", "note": "In r²SCAN: The Ar is reflected, and keeps 3.59 eV (14.4% of its energy). Nothing else leaves within 245 fs. Once relaxed, the slab's remaining atoms are within 0.6 Å of their places, and no bond between them is broken or new.", "r²SCAN": 14.4}, {"member": "bare monoclinic HfO₂(-111), after adding 5.3 HF per nm²", "note": "In r²SCAN: The Ar is reflected, and keeps 10.49 eV (42.0% of its energy). Nothing else leaves within 297 fs. No bond is left broken or new. Its own record lists a doubt.", "r²SCAN": 42.0}, {"member": "fluorinated monoclinic HfO₂(-111), with 18.3 F per nm², after adding 6.1 HF per nm²", "note": "In r²SCAN: The Ar is reflected, and keeps 1.76 eV (7.0% of its energy). Nothing else leaves within 375 fs. No bond is left broken or new. Its own record lists a doubt.", "r²SCAN": 7.0}, {"member": "hydroxylated monoclinic HfO₂(-111), with 2.3 terminal OH and 2.3 bridging OH per nm², after adding 6.1 HF per nm²", "note": "In r²SCAN: The Ar is reflected, and keeps 0.90 eV (3.6% of its energy). Knocked off the top: H₂O (loose before the impact) and H₂O. Knocked clear, but too slow to get away: H₂O (loose before the impact). Once relaxed, atoms of the slab that have moved by over 1 Å: 1 F and 3 H (the deepest began 0.7 Å beneath the host's top), of which 1 took a like atom's place (1 with no change of bonds, as when a group turns). The furthest move is 4.30 Å. Bonds between its remaining atoms that are broken: 1 Hf–F and 1 O–H. New ones: 1 F–H (1.05 Å). Still in the cell, but no longer within a bond's length of the slab: HF. Its own record lists a doubt.", "r²SCAN": 3.6}, {"member": "bare monoclinic HfO₂(-111), after adding 10.7 HCl per nm²", "note": "In r²SCAN: The Ar is reflected, and keeps 1.44 eV (5.7% of its energy). Knocked off the top: HfCl₅OH₃ and HCl (loose before the impact). Once relaxed, atoms of the slab that have moved by over 1 Å: 2 Cl, 2 O and 4 H (the deepest began 6.4 Å beneath the host's top), of which 1 took a like atom's place (1 with no change of bonds, as when a group turns). The furthest move is 3.22 Å. Bonds between its remaining atoms that are broken: 1 Hf–O and 1 Hf–Cl. New ones: 4 Hf–O and 2 Hf–Cl (2.24 to 2.97 Å). Its own record lists a doubt.", "r²SCAN": 5.7}, {"member": "bare monoclinic HfO₂(-111), after adding 10.7 HF per nm²", "note": "In r²SCAN: The Ar is reflected, and keeps 3.08 eV (12.3% of its energy). Knocked off the top: H₂O and HF. Once relaxed, the slab's remaining atoms are within 0.5 Å of their places, and no bond between them is broken or new. Its own record lists a doubt.", "r²SCAN": 12.3}]}, {"quantity": "the projectile's greatest depth beneath the top layer of Hf atoms, in Å", "methods_and_checks": ["Each value is from one trajectory of a neutral atom into a slab at rest, by Born–Oppenheimer dynamics in VASP in the functional that is named. It hasn't been checked against measurements. That layer's height is the one above which the slab at rest has about one such atom per 30 Å²."], "members": [{"member": "bare monoclinic HfO₂(-111)", "note": "Its highest Hf, which is bonded to 6 O, lies 0.3 Å above that layer, and its highest atom of any kind 1.2 Å.", "r²SCAN": -0.62}, {"member": "chlorinated monoclinic HfO₂(-111), with 2.3 terminal Cl and 6.9 bridging Cl per nm²", "note": "Its highest Hf, which is bonded to 3 Cl and 4 O, lies 0.1 Å above that layer, and its highest atom of any kind 2.3 Å. Its own record lists a doubt.", "r²SCAN": -0.73}, {"member": "fluorinated monoclinic HfO₂(-111), with 18.3 F per nm²", "note": "Its highest Hf, which is bonded to 3 O and 5 F, lies 0.3 Å above that layer, and its highest atom of any kind 2.1 Å.", "r²SCAN": -0.73}, {"member": "hydroxylated monoclinic HfO₂(-111), with 2.3 terminal OH and 2.3 bridging OH per nm²", "note": "Its highest Hf, which is bonded to 6 O, lies 0.2 Å above that layer, and its highest atom of any kind 2.5 Å. Its own record lists a doubt.", "r²SCAN": -0.77}, {"member": "hydroxylated monoclinic HfO₂(-111), with 2.3 terminal OH, 2.3 bridging OH and 2.3 H₂O per nm²", "note": "Its highest Hf, which is bonded to 6 O, lies 0.1 Å above that layer, and its highest atom of any kind 2.4 Å. Its own record lists a doubt.", "r²SCAN": -0.7}, {"member": "fluorinated monoclinic HfO₂(-111), with 18.3 F per nm², after 2.3 exchanges per nm² of O for 2 F", "note": "Its highest Hf, which is bonded to 7 F, lies 3.0 Å above that layer, and its highest atom of any kind 4.5 Å. Its own record lists a doubt.", "r²SCAN": -3.87}, {"member": "fluorinated monoclinic HfO₂(-111), with 18.3 F per nm², after adding 3.1 HF per nm²", "note": "Its highest Hf, which is bonded to 6 F, lies 3.2 Å above that layer, and its highest atom of any kind 5.0 Å. Its own record lists a doubt.", "r²SCAN": 0.39}, {"member": "hydroxylated monoclinic HfO₂(-111), with 2.3 terminal OH and 2.3 bridging OH per nm², after 3.1 exchanges per nm² of OH for Cl", "note": "Its highest Hf, which is bonded to 1 Cl and 6 O, lies 0.4 Å above that layer, and its highest atom of any kind 2.2 Å.", "r²SCAN": -1.45}, {"member": "hydroxylated monoclinic HfO₂(-111), with 2.3 terminal OH and 2.3 bridging OH per nm², after adding 3.1 HF per nm²", "note": "Its highest Hf, which is bonded to 6 O and 1 F, lies 0.3 Å above that layer, and its highest atom of any kind 2.3 Å.", "r²SCAN": -1.3}, {"member": "fluorinated monoclinic HfO₂(-111), with 18.3 F per nm², after 4.6 exchanges per nm² of O for 2 F", "note": "Its highest Hf, which is bonded to 6 F, lies 2.9 Å above that layer, and its highest atom of any kind 4.2 Å. Its own record lists a doubt.", "r²SCAN": -0.47}, {"member": "hydroxylated monoclinic HfO₂(-111), with 2.3 terminal OH and 2.3 bridging OH per nm², after 4.6 exchanges per nm² of OH for Cl", "note": "Its highest Hf, which is bonded to 2 Cl and 5 O, lies 0.4 Å above that layer, and its highest atom of any kind 2.2 Å. Its own record lists a doubt.", "r²SCAN": -2.17}, {"member": "hydroxylated monoclinic HfO₂(-111), with 2.3 terminal OH and 2.3 bridging OH per nm², after 4.6 exchanges per nm² of OH for F", "note": "Its highest Hf, which is bonded to 5 O and 2 F, lies 0.3 Å above that layer, and its highest atom of any kind 1.5 Å.", "r²SCAN": -0.69}, {"member": "bare monoclinic HfO₂(-111), after adding 5.3 HF per nm²", "note": "Its highest Hf, which is bonded to 5 O and 2 F, lies 0.4 Å above that layer, and its highest atom of any kind 2.7 Å. Its own record lists a doubt.", "r²SCAN": -1.37}, {"member": "fluorinated monoclinic HfO₂(-111), with 18.3 F per nm², after adding 6.1 HF per nm²", "note": "Its highest Hf, which is bonded to 7 F, lies 3.4 Å above that layer, and its highest atom of any kind 4.9 Å. Its own record lists a doubt.", "r²SCAN": -0.72}, {"member": "hydroxylated monoclinic HfO₂(-111), with 2.3 terminal OH and 2.3 bridging OH per nm², after adding 6.1 HF per nm²", "note": "Its highest Hf, which is bonded to 5 O and 2 F, lies 0.3 Å above that layer, and its highest atom of any kind 3.6 Å. Its own record lists a doubt.", "r²SCAN": -2.3}, {"member": "bare monoclinic HfO₂(-111), after adding 10.7 HCl per nm²", "note": "Its highest Hf, which is bonded to 6 Cl, lies 5.0 Å above that layer, and its highest atom of any kind 7.0 Å. Its own record lists a doubt.", "r²SCAN": -0.63}, {"member": "bare monoclinic HfO₂(-111), after adding 10.7 HF per nm²", "note": "Its highest Hf, which is bonded to 6 F, lies 3.5 Å above that layer, and its highest atom of any kind 5.0 Å. Its own record lists a doubt.", "r²SCAN": -1.94}]}, {"quantity": "the greatest kinetic energy of any of the slab's atoms, in eV", "methods_and_checks": ["Each value is from one trajectory of a neutral atom into a slab at rest, by Born–Oppenheimer dynamics in VASP in the functional that is named. It hasn't been checked against measurements."], "members": [{"member": "bare monoclinic HfO₂(-111)", "r²SCAN": 7.31}, {"member": "chlorinated monoclinic HfO₂(-111), with 2.3 terminal Cl and 6.9 bridging Cl per nm²", "note": "Its own record lists a doubt.", "r²SCAN": 5.39}, {"member": "fluorinated monoclinic HfO₂(-111), with 18.3 F per nm²", "r²SCAN": 5.59}, {"member": "hydroxylated monoclinic HfO₂(-111), with 2.3 terminal OH and 2.3 bridging OH per nm²", "note": "Its own record lists a doubt.", "r²SCAN": 6.76}, {"member": "hydroxylated monoclinic HfO₂(-111), with 2.3 terminal OH, 2.3 bridging OH and 2.3 H₂O per nm²", "note": "Its own record lists a doubt.", "r²SCAN": 6.09}, {"member": "fluorinated monoclinic HfO₂(-111), with 18.3 F per nm², after 2.3 exchanges per nm² of O for 2 F", "note": "Its own record lists a doubt.", "r²SCAN": 5.66}, {"member": "fluorinated monoclinic HfO₂(-111), with 18.3 F per nm², after adding 3.1 HF per nm²", "note": "Its own record lists a doubt.", "r²SCAN": 13.66}, {"member": "hydroxylated monoclinic HfO₂(-111), with 2.3 terminal OH and 2.3 bridging OH per nm², after 3.1 exchanges per nm² of OH for Cl", "r²SCAN": 9.77}, {"member": "hydroxylated monoclinic HfO₂(-111), with 2.3 terminal OH and 2.3 bridging OH per nm², after adding 3.1 HF per nm²", "r²SCAN": 9.67}, {"member": "fluorinated monoclinic HfO₂(-111), with 18.3 F per nm², after 4.6 exchanges per nm² of O for 2 F", "note": "Its own record lists a doubt.", "r²SCAN": 7.95}, {"member": "hydroxylated monoclinic HfO₂(-111), with 2.3 terminal OH and 2.3 bridging OH per nm², after 4.6 exchanges per nm² of OH for Cl", "note": "Its own record lists a doubt.", "r²SCAN": 12.1}, {"member": "hydroxylated monoclinic HfO₂(-111), with 2.3 terminal OH and 2.3 bridging OH per nm², after 4.6 exchanges per nm² of OH for F", "r²SCAN": 5.79}, {"member": "bare monoclinic HfO₂(-111), after adding 5.3 HF per nm²", "note": "Its own record lists a doubt.", "r²SCAN": 8.98}, {"member": "fluorinated monoclinic HfO₂(-111), with 18.3 F per nm², after adding 6.1 HF per nm²", "note": "Its own record lists a doubt.", "r²SCAN": 12.07}, {"member": "hydroxylated monoclinic HfO₂(-111), with 2.3 terminal OH and 2.3 bridging OH per nm², after adding 6.1 HF per nm²", "note": "Its own record lists a doubt.", "r²SCAN": 6.55}, {"member": "bare monoclinic HfO₂(-111), after adding 10.7 HCl per nm²", "note": "Its own record lists a doubt.", "r²SCAN": 7.56}, {"member": "bare monoclinic HfO₂(-111), after adding 10.7 HF per nm²", "note": "Its own record lists a doubt.", "r²SCAN": 5.28}]}, {"quantity": "the potential energy at the step with the greatest force on the projectile, in eV", "methods_and_checks": ["Single points in VASP on structures from one r²SCAN trajectory for each member, counted from the slab at rest and the projectile far away. All the methods share those structures, and what an impact leaves is partly chance, so their agreement doesn't make a jump between members a trend. No such energy has been checked against a measurement."], "members": [{"member": "bare monoclinic HfO₂(-111)", "r²SCAN": 13.07, "r²SCAN+rVV10": 12.83, "PBEsol": 12.22, "RPBE": 13.9}, {"member": "chlorinated monoclinic HfO₂(-111), with 2.3 terminal Cl and 6.9 bridging Cl per nm²", "note": "Its own record lists a doubt.", "r²SCAN": 11.76, "r²SCAN+rVV10": 11.47, "PBEsol": 10.72, "RPBE": 12.68}, {"member": "fluorinated monoclinic HfO₂(-111), with 18.3 F per nm²", "r²SCAN": 5.65, "r²SCAN+rVV10": 5.47, "PBEsol": 5.31, "RPBE": 6.24}, {"member": "hydroxylated monoclinic HfO₂(-111), with 2.3 terminal OH and 2.3 bridging OH per nm²", "note": "Its own record lists a doubt.", "r²SCAN": 13.21, "r²SCAN+rVV10": 12.97, "PBEsol": 12.38, "RPBE": 14.11, "HSE06": 13.24}, {"member": "hydroxylated monoclinic HfO₂(-111), with 2.3 terminal OH, 2.3 bridging OH and 2.3 H₂O per nm²", "note": "Its own record lists a doubt.", "r²SCAN": 16.5, "r²SCAN+rVV10": 16.2, "PBEsol": 15.39, "RPBE": 17.46}, {"member": "fluorinated monoclinic HfO₂(-111), with 18.3 F per nm², after 2.3 exchanges per nm² of O for 2 F", "note": "Its own record lists a doubt.", "r²SCAN": 11.26, "r²SCAN+rVV10": 11.1, "PBEsol": 10.77, "RPBE": 11.89}, {"member": "fluorinated monoclinic HfO₂(-111), with 18.3 F per nm², after adding 3.1 HF per nm²", "note": "Its own record lists a doubt.", "r²SCAN": 9.07, "r²SCAN+rVV10": 8.83, "PBEsol": 8.55, "RPBE": 9.93}, {"member": "hydroxylated monoclinic HfO₂(-111), with 2.3 terminal OH and 2.3 bridging OH per nm², after 3.1 exchanges per nm² of OH for Cl", "r²SCAN": 20.58, "r²SCAN+rVV10": 20.37, "PBEsol": 19.84, "RPBE": 21.39}, {"member": "hydroxylated monoclinic HfO₂(-111), with 2.3 terminal OH and 2.3 bridging OH per nm², after adding 3.1 HF per nm²", "r²SCAN": 20.81, "r²SCAN+rVV10": 20.61, "PBEsol": 20.05, "RPBE": 21.61}, {"member": "fluorinated monoclinic HfO₂(-111), with 18.3 F per nm², after 4.6 exchanges per nm² of O for 2 F", "note": "Its own record lists a doubt.", "r²SCAN": 7.21, "r²SCAN+rVV10": 7.03, "PBEsol": 6.79, "RPBE": 7.9}, {"member": "hydroxylated monoclinic HfO₂(-111), with 2.3 terminal OH and 2.3 bridging OH per nm², after 4.6 exchanges per nm² of OH for Cl", "note": "Its own record lists a doubt.", "r²SCAN": 10.21, "r²SCAN+rVV10": 10.08, "PBEsol": 9.43, "RPBE": 10.3}, {"member": "hydroxylated monoclinic HfO₂(-111), with 2.3 terminal OH and 2.3 bridging OH per nm², after 4.6 exchanges per nm² of OH for F", "r²SCAN": 14.63, "r²SCAN+rVV10": 14.4, "PBEsol": 13.76, "RPBE": 15.49}, {"member": "bare monoclinic HfO₂(-111), after adding 5.3 HF per nm²", "note": "Its own record lists a doubt.", "r²SCAN": 19.44, "r²SCAN+rVV10": 19.23, "PBEsol": 18.68, "RPBE": 20.33}, {"member": "fluorinated monoclinic HfO₂(-111), with 18.3 F per nm², after adding 6.1 HF per nm²", "note": "Its own record lists a doubt.", "r²SCAN": 7.99, "r²SCAN+rVV10": 7.78, "PBEsol": 7.45, "RPBE": 8.67}, {"member": "hydroxylated monoclinic HfO₂(-111), with 2.3 terminal OH and 2.3 bridging OH per nm², after adding 6.1 HF per nm²", "note": "Its own record lists a doubt.", "r²SCAN": 8.65, "r²SCAN+rVV10": 8.49, "PBEsol": 8.04, "RPBE": 9.21}, {"member": "bare monoclinic HfO₂(-111), after adding 10.7 HCl per nm²", "note": "Its own record lists a doubt.", "r²SCAN": 9.95, "r²SCAN+rVV10": 9.7, "PBEsol": 9.01, "RPBE": 10.71}, {"member": "bare monoclinic HfO₂(-111), after adding 10.7 HF per nm²", "note": "Its own record lists a doubt.", "r²SCAN": 9.59, "r²SCAN+rVV10": 9.37, "PBEsol": 8.95, "RPBE": 10.66}], "agreement": {"margin": 0.2, "all methods": {"on_each_member's_sign": {"agree": 17, "disagree": 0}, "on_each_pair's_order": {"agree": 131, "disagree": 2, "too_close_to_tell": 3}}, "r²SCAN+rVV10 against r²SCAN": {"on_each_member's_sign": {"agree": 17, "disagree": 0}, "on_each_pair's_order": {"agree": 135, "disagree": 0, "too_close_to_tell": 1}, "mean_difference": -0.215, "mean_absolute_difference_as_percent_of_the_mean_size": 1.7, "mean_absolute_difference_in_changes_between_members_as_percent_of_their_mean_size": 1.0}, "PBEsol against r²SCAN": {"on_each_member's_sign": {"agree": 17, "disagree": 0}, "on_each_pair's_order": {"agree": 133, "disagree": 0, "too_close_to_tell": 3}, "mean_difference": -0.72, "mean_absolute_difference_as_percent_of_the_mean_size": 5.8, "mean_absolute_difference_in_changes_between_members_as_percent_of_their_mean_size": 4.7}, "RPBE against r²SCAN": {"on_each_member's_sign": {"agree": 17, "disagree": 0}, "on_each_pair's_order": {"agree": 132, "disagree": 2, "too_close_to_tell": 2}, "mean_difference": 0.759, "mean_absolute_difference_as_percent_of_the_mean_size": 6.2, "mean_absolute_difference_in_changes_between_members_as_percent_of_their_mean_size": 4.3}}}, {"quantity": "the lasting energy of the relaxed slab and of all that left it, in eV", "methods_and_checks": ["Single points in VASP on structures from one r²SCAN trajectory for each member, counted from the slab at rest and the projectile far away. All the methods share those structures, and what an impact leaves is partly chance, so their agreement doesn't make a jump between members a trend. No such energy has been checked against a measurement. The periodic cells are small, which can change what leaves and the damage. Such cells were tested against much larger ones with Ar, on a learned potential. Where either cell lost an atom off its top, both lost as many in about 70%. The counts of broken bonds differed by 28% of their mean. Bonds are judged by distance."], "members": [{"member": "bare monoclinic HfO₂(-111)", "r²SCAN": 1.04, "r²SCAN+rVV10": 0.96, "PBEsol": 0.95, "RPBE": 1.14}, {"member": "chlorinated monoclinic HfO₂(-111), with 2.3 terminal Cl and 6.9 bridging Cl per nm²", "note": "No bond is left broken or new. Its own record lists a doubt."}, {"member": "fluorinated monoclinic HfO₂(-111), with 18.3 F per nm²", "r²SCAN": -0.01, "r²SCAN+rVV10": 0.02, "PBEsol": 0.01, "RPBE": -0.15}, {"member": "hydroxylated monoclinic HfO₂(-111), with 2.3 terminal OH and 2.3 bridging OH per nm²", "note": "Its own record lists a doubt.", "r²SCAN": 0.2, "r²SCAN+rVV10": 0.19, "PBEsol": 0.25, "RPBE": 0.22}, {"member": "hydroxylated monoclinic HfO₂(-111), with 2.3 terminal OH, 2.3 bridging OH and 2.3 H₂O per nm²", "note": "No bond is left broken or new. Its own record lists a doubt."}, {"member": "fluorinated monoclinic HfO₂(-111), with 18.3 F per nm², after 2.3 exchanges per nm² of O for 2 F", "note": "Its own record lists a doubt.", "r²SCAN": 0.11, "r²SCAN+rVV10": 0.14, "PBEsol": 0.12, "RPBE": -0.19}, {"member": "fluorinated monoclinic HfO₂(-111), with 18.3 F per nm², after adding 3.1 HF per nm²", "note": "Its own record lists a doubt.", "r²SCAN": 0.13, "r²SCAN+rVV10": 0.1, "PBEsol": 0.1, "RPBE": 0.17}, {"member": "hydroxylated monoclinic HfO₂(-111), with 2.3 terminal OH and 2.3 bridging OH per nm², after 3.1 exchanges per nm² of OH for Cl", "note": "No bond is left broken or new."}, {"member": "hydroxylated monoclinic HfO₂(-111), with 2.3 terminal OH and 2.3 bridging OH per nm², after adding 3.1 HF per nm²", "note": "No bond is left broken or new."}, {"member": "fluorinated monoclinic HfO₂(-111), with 18.3 F per nm², after 4.6 exchanges per nm² of O for 2 F", "note": "No bond is left broken or new. Its own record lists a doubt."}, {"member": "hydroxylated monoclinic HfO₂(-111), with 2.3 terminal OH and 2.3 bridging OH per nm², after 4.6 exchanges per nm² of OH for Cl", "note": "It's left out, since something that couldn't get away along the normal was taken out. Its own record lists a doubt."}, {"member": "hydroxylated monoclinic HfO₂(-111), with 2.3 terminal OH and 2.3 bridging OH per nm², after 4.6 exchanges per nm² of OH for F", "r²SCAN": 0.0, "r²SCAN+rVV10": 0.0, "PBEsol": 0.0, "RPBE": 0.0}, {"member": "bare monoclinic HfO₂(-111), after adding 5.3 HF per nm²", "note": "No bond is left broken or new. Its own record lists a doubt."}, {"member": "fluorinated monoclinic HfO₂(-111), with 18.3 F per nm², after adding 6.1 HF per nm²", "note": "No bond is left broken or new. Its own record lists a doubt."}, {"member": "hydroxylated monoclinic HfO₂(-111), with 2.3 terminal OH and 2.3 bridging OH per nm², after adding 6.1 HF per nm²", "note": "It's left out, since something that couldn't get away along the normal was taken out. Its own record lists a doubt."}, {"member": "bare monoclinic HfO₂(-111), after adding 10.7 HCl per nm²", "note": "Its own record lists a doubt.", "r²SCAN": 2.83, "r²SCAN+rVV10": 3.45, "PBEsol": 2.45, "RPBE": 1.88}, {"member": "bare monoclinic HfO₂(-111), after adding 10.7 HF per nm²", "note": "Its own record lists a doubt.", "r²SCAN": 3.51, "r²SCAN+rVV10": 3.83, "PBEsol": 3.3, "RPBE": 2.1}], "agreement": {"margin": 0.3, "all methods": {"on_each_member's_sign": {"agree": 3, "disagree": 0, "too_close_to_tell": 5}, "on_each_pair's_order": {"agree": 17, "disagree": 0, "too_close_to_tell": 11}}, "r²SCAN+rVV10 against r²SCAN": {"on_each_member's_sign": {"agree": 3, "disagree": 0, "too_close_to_tell": 5}, "on_each_pair's_order": {"agree": 18, "disagree": 0, "too_close_to_tell": 10}, "mean_difference": 0.11, "mean_absolute_difference_as_percent_of_the_mean_size": 14.3, "mean_absolute_difference_in_changes_between_members_as_percent_of_their_mean_size": 16.3}, "PBEsol against r²SCAN": {"on_each_member's_sign": {"agree": 3, "disagree": 0, "too_close_to_tell": 5}, "on_each_pair's_order": {"agree": 18, "disagree": 0, "too_close_to_tell": 10}, "mean_difference": -0.0788, "mean_absolute_difference_as_percent_of_the_mean_size": 10.1, "mean_absolute_difference_in_changes_between_members_as_percent_of_their_mean_size": 10.8}, "RPBE against r²SCAN": {"on_each_member's_sign": {"agree": 3, "disagree": 0, "too_close_to_tell": 5}, "on_each_pair's_order": {"agree": 17, "disagree": 0, "too_close_to_tell": 11}, "mean_difference": -0.33, "mean_absolute_difference_as_percent_of_the_mean_size": 37.8, "mean_absolute_difference_in_changes_between_members_as_percent_of_their_mean_size": 39.9}}}]}